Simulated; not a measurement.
{"what": "One H atom of 5 eV hits bare amorphous InGaZnO₄, along the normal, as an ion from a plasma would", "aimed_at": "a point 0.1 Å from the highest In atom", "series": "Other records change one of the energy, the projectile, the angle, the aim and the surface.", "method": "Born–Oppenheimer dynamics on r²SCAN forces from plane-wave PAW DFT in VASP, at a cutoff of 400 eV, with the PAW files O_GW_new, Zn_GW, In_d_GW, Ga_d_GW and H_GW, the Γ point, Gaussian smearing of 0.08 eV and no dipole correction. Our script moved the atoms by velocity Verlet, with a varying time step. The slab was relaxed in r²SCAN, to forces of 0.04 eV/Å, and starts at rest, with no thermal or zero-point motion. The H arrives as a neutral atom with 5 eV far from the surface, and stands for an ion that has been neutralised on its way in. It starts spin-polarised, and the total spin is free to change. The atoms at the slab's back are on weak springs, with friction and a mass of at least 16 daltons, so that they take up the shock as a deep solid would. Atoms over 6.1 Å to the side of the first contact have a weaker friction, which takes up what would have spread sideways, unless the projectile has touched them or they're off their sites. Spin-polarised states are tried as atoms come loose. They're also tried every 70 steps while a bond is broken. If a trial's state is lower, and the atom or group that gains the moment is loose, that gets the difference back as motion, having been pulled back by too high a state. Otherwise the difference is lost. Whatever comes clear of the slab is taken out of the cell, and its energy is corrected for the rest of its way by calculating it and the slab apart. The run ends 60 fs after the last atom had 1 eV or was on its way out, or at a limit of time or steps. It goes on for up to 510 fs after the hardest collision while a halogen, or a projectile heavier than He, is driven in and most of the energy is potential, since it may then rebound. If a bond has changed, an atom other than H is over 2 Å from its place, or the slab has gained or lost an atom, it's then relaxed with its back held, which is a sudden quench.", "surface": "The slab was cut from a glass that the learned potential PET-MAD-S 1.6 quenched from the melt, and that r²SCAN+rVV10 relaxed to zero stress. Its lower part is held, and carries three split water molecules. That potential placed the water, and annealed the slab, and r²SCAN+rVV10 then chose among several forms. This is one patch of 1.2 nm² of one glass, whose sites differ from each other and from other patches'. For this impact it was repeated sideways, to 2 times the area. The cell is Ga₂₄In₂₄Zn₂₄O₁₀₂H₁₂, over 233 Å², and 11.4 Å thick. Here only 40 atoms count as its back, and the rest are free.", "known_errors": "This is one trajectory, and no yield or mean. The first collision changes smoothly with the aim and the energy, but what leaves and what damage stays can change wholly with a shift of a few tenths of an Å, as a real surface's vibrations would bring. The surface is undamaged, where one under a plasma is soon disordered. The electrons stay in their ground state, so an ion's neutralisation energy and any heating of the electrons are left out. Along the part of its path that lies no more than 1 Å outside the slab, Lindhard and Scharff's formula puts the projectile's loss to them at 0.2 eV (4% of its energy), which is only a rough guide for so slow an atom. The usual cells' sizes and frictions were tested with the learned potential NEP89 and a ZBL repulsion, on 780 impacts of Ar at 25 to 75 eV on 13 surfaces, against cells of about 800 to 1,500 atoms, which for the amorphous ones were wider but no deeper. The projectile's fate was the same in 97%, and the energy that it kept differed by a mean 0.4% of the impact's. Where either cell lost an atom off its top, both lost as many in about 70%. The counts of broken bonds differed by 28% of their mean. This sort of impact hasn't been checked against measurements.", "depths": "Depths count down from the host's top, which is the highest atom of its own elements in the slab at rest, outside any loose molecule, and are negative above that. Bonds are judged by distance.", "first_atoms_near_the_line_of_flight_in_r²SCAN": [{"atom": "O", "depth_Å": 0.0, "off_the_line_by_Å": 1.69, "bonded_to": "1 Ga and 1 In", "its_shortest_bond_Å": 1.78, "Bader_charge_e": -1.15}, {"atom": "In", "depth_Å": 1.18, "off_the_line_by_Å": 0.1, "bonded_to": "4 O", "its_shortest_bond_Å": 1.98, "Bader_charge_e": 1.8}, {"atom": "O", "depth_Å": 0.99, "off_the_line_by_Å": 1.87, "bonded_to": "1 Ga and 1 In", "its_shortest_bond_Å": 1.78, "Bader_charge_e": -1.18}, {"atom": "O", "depth_Å": 2.4, "off_the_line_by_Å": 1.75, "bonded_to": "2 In and 1 Zn", "its_shortest_bond_Å": 1.85, "Bader_charge_e": -1.24}], "outcome_in_r²SCAN": "The H is reflected, and keeps 4.70 eV (93.9% of its energy). Nothing else leaves within 79 fs. No bond is left broken or new.", "the_trajectory_in_r²SCAN": {"fs": 79, "steps": 85, "the_projectile's_greatest_depth_Å": 0.01, "its_closest_approaches_Å": {"Ga": 3.13, "In": 1.18, "O": 1.7}, "what_came_clear": [{"what": "H", "through": "the top", "clear_after_fs": 18, "kinetic_energy_far_away_eV": 4.7, "degrees_from_the_normal": 10, "turned_by_degrees": 170, "cost_of_the_rest_of_its_way_when_taken_out_eV": 0.03}], "greatest_kinetic_energy_of_one_of_the_slab's_atoms_eV": {"O": {"in_the_trajectory": 0.11, "from_a_head-on_collision_of_two_free_atoms": 1.12}, "In": {"in_the_trajectory": 0.17, "from_a_head-on_collision_of_two_free_atoms": 0.17}, "Ga": {"in_the_trajectory": 0.01, "from_a_head-on_collision_of_two_free_atoms": 0.28}, "Zn": {"in_the_trajectory": 0.0, "from_a_head-on_collision_of_two_free_atoms": 0.3}}, "where_the_energy_is_at_the_end_eV": {"the_motion_of_all_that_left": 4.7, "the_motion_of_all_that_stayed": 0.08, "potential_energy": 0.19, "taken_up_by_friction": 0.0, "lost_by_the_total's_error": 0.02}, "some_steps": {"columns": ["fs", "the projectile's depth, Å", "its kinetic energy, eV", "its nearest atom, Å", "the slab's kinetic energy, eV", "the potential energy, eV"], "rows": [[0.3, -2.31, 5.04, "O 2.86", 0.0, -0.04], [2.3, -1.68, 5.08, "O 2.39", 0.0, -0.09], [4.3, -1.05, 5.12, "O 1.99", 0.0, -0.13], [6.4, -0.42, 4.43, "In 1.60", 0.0, 0.54], [8.6, 0.01, 0.04, "In 1.18", 0.06, 4.92], [10.2, -0.21, 3.16, "In 1.40", 0.19, 1.62], [12.4, -0.84, 4.84, "In 2.06", 0.24, -0.1], [14.5, -1.46, 4.81, "O 2.48", 0.22, -0.06], [16.6, -2.08, 4.75, "O 2.96", 0.19, 0.03], [57.9, null, null, null, 0.11, 0.16]]}}, "the_hardest_collision": {"about": "The step with the greatest force on the projectile, before anything had left. Its potential energy counts from the slab at rest and the projectile far away, and is a single point in each method on r²SCAN's structures.", "fs": 8.6, "depth_Å": 0.01, "nearest_atom": "In", "distance_Å": 1.18, "r²SCAN_force_eV_per_Å": 22.6, "the_projectile's_kinetic_energy_eV": 0.04, "potential_energy_eV": {"r²SCAN": 4.92, "r²SCAN+rVV10": 4.89, "PBEsol": 4.63, "RPBE": 5.11}, "the_methods'_spread": "0.48 eV, which is 10% of the impact's energy"}, "starting_structure": {"about": "36 atoms at and beneath the first contact, relaxed in r²SCAN. All places are in Cartesian Å, with x and y from the aim, and z from the host's top. The line of flight crosses x = y = 0 at z = -1.18.", "cell": [[-10.511, 10.751, 0.0], [-11.147, -10.751, 0.0], [0.0, 0.0, 25.4]], "r²SCAN_gap_on_these_k-points_eV": 2.0, "atoms": ["O -1.50 0.78 0.00", "O -2.44 3.76 -0.95", "O 1.87 0.12 -0.99", "In -0.09 -0.03 -1.18", "Ga -2.11 1.94 -1.21", "Ga -4.30 3.71 -1.34", "O -4.01 1.84 -1.58", "Zn -1.23 4.95 -1.62", "O 0.15 -5.13 -1.79", "O 0.47 5.62 -1.79", "O -3.46 -1.15 -2.03", "Zn -3.85 -2.99 -2.03", "O -0.68 -1.61 -2.40", "Ga -4.58 0.28 -2.41", "Zn -0.43 -3.44 -2.44", "O 4.51 -0.21 -2.57", "Ga 2.65 0.15 -2.59", "O -0.84 1.59 -2.60", "O -2.51 -4.27 -2.61", "O 2.31 -1.43 -3.59", "In 4.35 -1.93 -3.80", "In -2.19 -1.06 -3.81", "O 2.20 1.46 -3.82", "O -3.83 0.30 -4.15", "O 0.50 -3.59 -4.20", "In 0.30 2.25 -4.23", "O 1.17 4.19 -4.57", "Ga 0.88 -1.83 -4.69", "O -2.85 -2.80 -4.96", "Ga -4.17 1.89 -5.02", "O -0.53 -0.60 -5.02", "Zn 3.63 1.45 -5.13", "O -2.43 2.41 -5.27", "O 0.16 2.05 -6.28", "O 1.62 -2.13 -6.38", "In -1.46 0.74 -6.59"]}, "run_times": ["r²SCAN relaxation in VASP, 2 runs (186 atoms): 4,363 to 9,011 s each on 32 vCPUs (AMD EPYC).", "single points of a free atom or molecule in VASP, in several spin states (r²SCAN) (1 atoms): 30 s on 16 vCPUs (AMD EPYC).", "a leg of a r²SCAN trajectory in VASP, 7 runs (187 atoms): 1,490 to 10,123 s each on 32 vCPUs (AMD EPYC).", "single points in VASP (r²SCAN, r²SCAN+rVV10, PBEsol, RPBE), 2 runs (186 to 187 atoms): 1,738 to 2,898 s each on 32 vCPUs (AMD EPYC).", "single points of a free atom or molecule in VASP, in several spin states (r²SCAN, r²SCAN+rVV10, PBEsol, RPBE) (1 atoms): 65 s on 16 vCPUs (AMD EPYC).", "r²SCAN single point in VASP, with Bader's charges by critic2 (186 atoms): 1,355 s on 32 vCPUs (AMD EPYC)."]}